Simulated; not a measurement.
{"material": "amorphous As₂₆Si₅S₆₉", "family": "chalcogenide glasses", "design": {"Ge": 0, "As": 26, "Sb": 0, "Si": 5, "Ga": 0, "chalcogens": {"S": 100}}, "nominal_atomic_percent": {"As": 26, "Si": 5, "S": 69.0}, "method": "One small cell of this glass, which a learned potential quenched from the melt. r²SCAN-D3 in the DFT code relaxed the atoms without spin, in a cell whose volume the potential had set, and HSE06 was run on the result. A gap lies between a cell's highest filled and lowest empty levels at Γ. The gap without tail states leaves about four orbitals per hundred atoms out of each band. The formation energy is from the elements' crystals, with no correction. The quench is many orders of magnitude faster than any real melt's, and the glass has no hydrogen or pores, so a deposited film may be denser or lighter. This composition may crystallise or unmix when it is really melted. In tests r²SCAN-D3 lowered the potential's resting cells by 20 to 75 meV/atom, so the potential's structures are approximate.", "check_against_measurements": "None of these values has been checked against measurements.", "atoms_in_the_cell": {"As": 20, "S": 54, "Si": 4}, "shows_crystalline_order": false, "formation_energy_ev_per_atom": -0.135, "r2scan_gap_ev": 1.96, "r2scan_gap_without_tail_states_ev": 2.381, "hse06_gap_ev": 2.601, "hse06_gap_without_tail_states_ev": 3.053, "relaxation": {"converged": true, "steps": 48, "energy_change_ev": -3.789, "largest_force_left_ev_per_angstrom": 0.058}, "structure_from_the_learned_potential": {"cubic_cell_side_angstrom": 12.932, "positions_angstrom": {"As": [[5.186, 12.745, 1.688], [12.089, 6.461, 1.168], [4.65, 7.801, 8.753], [9.11, 9.97, 8.693], [9.706, 8.633, 4.056], [9.886, 0.27, 7.576], [12.908, 9.842, 0.562], [4.891, 2.004, 5.234], [8.535, 6.366, 6.082], [12.419, 3.778, 11.535], [5.828, 10.308, 1.043], [3.24, 9.669, 5.338], [9.446, 2.003, 12.494], [6.269, 2.82, 8.986], [12.777, 7.344, 10.869], [7.543, 7.762, 10.443], [11.844, 12.694, 12.598], [5.274, 4.872, 3.128], [4.033, 11.1, 8.322], [2.759, 2.494, 10.887]], "S": [[4.962, 6.434, 4.867], [4.883, 10.898, 4.255], [10.868, 2.318, 10.732], [9.698, 3.125, 2.74], [0.064, 6.989, 3.246], [6.654, 3.426, 5.518], [5.443, 12.842, 7.87], [7.709, 0.442, 2.615], [1.545, 9.911, 3.792], [0.993, 6.679, 12.73], [10.642, 8.275, 8.219], [9.589, 12.663, 12.534], [10.349, 6.27, 4.837], [1.735, 8.108, 2.837], [1.406, 6.729, 9.28], [7.409, 4.575, 9.861], [11.376, 5.57, 10.609], [8.048, 8.535, 5.612], [8.968, 10.717, 3.051], [10.938, 2.351, 1.291], [7.817, 2.417, 2.309], [3.858, 3.176, 3.6], [5.557, 8.835, 10.569], [2.833, 12.698, 1.671], [7.665, 2.718, 7.144], [1.849, 0.427, 11.164], [6.833, 12.384, 9.335], [11.216, 9.814, 5.261], [12.158, 11.671, 1.669], [2.455, 8.496, 9.003], [11.138, 0.269, 4.352], [3.439, 2.735, 6.901], [7.535, 1.232, 10.044], [5.69, 9.397, 3.1], [2.614, 11.423, 6.587], [12.301, 10.737, 11.512], [11.084, 8.473, 0.849], [4.121, 4.564, 7.443], [3.376, 5.823, 5.948], [5.952, 3.634, 0.07], [9.516, 6.602, 8.194], [10.746, 11.524, 8.834], [5.189, 0.325, 12.391], [8.497, 12.009, 6.187], [7.409, 6.708, 12.463], [8.893, 9.521, 10.917], [11.781, 0.47, 6.306], [3.778, 9.461, 0.607], [5.373, 9.48, 7.374], [3.761, 5.883, 1.748], [4.207, 5.66, 11.214], [3.062, 10.473, 11.894], [2.42, 3.199, 0.104], [0.965, 3.4, 9.851]], "Si": [[3.211, 12.509, 12.547], [9.96, 11.452, 4.739], [6.273, 5.161, 11.548], [4.027, 4.572, 0.119]]}}, "structure_relaxed_by_dft": {"cubic_cell_side_angstrom": 12.932, "positions_angstrom": {"As": [[5.074, 12.918, 1.718], [12.127, 6.361, 1.359], [4.726, 7.964, 9.016], [9.048, 9.791, 8.71], [8.648, 8.352, 3.832], [9.856, 0.098, 7.54], [12.833, 9.703, 0.429], [4.932, 2.178, 5.145], [8.588, 6.362, 6.327], [12.709, 3.502, 11.278], [5.859, 10.546, 1.395], [2.922, 9.789, 5.393], [9.604, 2.124, 12.185], [6.492, 2.969, 8.833], [0.012, 7.107, 11.007], [7.505, 7.64, 10.468], [11.8, 12.623, 12.559], [5.427, 5.124, 3.014], [3.565, 11.195, 8.523], [2.966, 2.206, 10.74]], "S": [[4.76, 6.536, 4.728], [4.547, 11.207, 4.552], [11.094, 2.136, 10.436], [9.723, 3.743, 2.084], [0.299, 6.734, 3.332], [6.464, 3.725, 5.74], [4.831, 0.098, 7.972], [8.038, 1.21, 3.518], [1.182, 9.954, 3.928], [1.025, 6.414, 12.921], [10.875, 8.771, 7.749], [9.513, 12.863, 12.54], [9.661, 6.382, 4.318], [1.681, 8.204, 2.935], [1.614, 6.512, 9.474], [7.942, 4.297, 9.968], [11.614, 5.351, 10.539], [7.706, 8.383, 5.907], [8.87, 12.389, 2.799], [11.102, 2.822, 0.864], [9.551, 2.579, 3.749], [4.125, 3.333, 3.364], [5.636, 8.862, 10.893], [2.814, 12.704, 1.725], [7.712, 2.625, 6.94], [1.835, 0.243, 11.138], [6.647, 12.559, 8.803], [10.515, 9.639, 4.118], [12.205, 11.555, 1.581], [2.464, 8.326, 9.022], [11.594, 12.757, 4.898], [3.165, 2.762, 6.555], [7.131, 1.187, 10.061], [5.848, 9.943, 3.578], [2.18, 11.469, 6.719], [12.09, 10.672, 11.434], [11.076, 8.266, 0.822], [3.422, 4.712, 7.079], [2.965, 5.935, 5.487], [6.279, 3.456, 0.22], [10.133, 6.88, 7.946], [9.821, 11.788, 9.404], [5.107, 0.088, 12.353], [8.494, 11.754, 6.193], [7.727, 6.517, 12.454], [9.189, 9.054, 10.869], [11.825, 12.173, 6.872], [3.836, 9.533, 1.059], [5.029, 9.725, 7.623], [3.976, 5.861, 1.423], [4.702, 5.232, 10.95], [3.009, 10.218, 12.216], [2.68, 3.072, 12.84], [1.272, 3.167, 9.589]], "Si": [[3.119, 12.319, 12.595], [9.823, 11.575, 4.544], [6.72, 4.863, 11.607], [4.343, 4.373, 12.882]]}}, "run_times": ["a learned potential's quench at 0.5 K/ps in LAMMPS, 4 melts to a run, 4 runs (400 atoms): 4,254 to 6,722 s each on 4 vCPUs (AMD EPYC, Intel Xeon).", "a learned potential's quench of 6 small cells in LAMMPS (78 atoms): 259 s on 4 vCPUs (AMD EPYC).", "r²SCAN-D3 relaxation, 6 runs (78 to 83 atoms): 149 to 314 s each on 16 vCPUs (AMD EPYC, Intel Xeon).", "r²SCAN-D3 single point, 6 runs (78 to 83 atoms): 10 to 14 s each on 16 vCPUs (AMD EPYC, Intel Xeon).", "HSE06 single point, 6 runs (78 to 83 atoms): 17 to 47 s each on 16 vCPUs (AMD EPYC, Intel Xeon)."]}